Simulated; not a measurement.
{"material": "amorphous Si₅₁Al₄₉ oxynitride with 34% N", "family": "silicate, aluminate and oxynitride glasses", "design": {"Al": 49, "Mg": 0, "Sr": 0, "La": 0, "Y": 0, "Sc": 0, "Ta": 0, "Ti": 0, "nitrogen": 34}, "nominal_atomic_percent": {"Si": 20.4, "Al": 19.6, "O": 39.6, "N": 20.4}, "method": "One small cell of this glass, which a learned potential quenched from the melt. r²SCAN in the DFT code relaxed the atoms without spin, in a cell whose volume the potential had set, and HSE06 was run on the result. A gap lies between a cell's highest filled and lowest empty levels at Γ, so tail and defect states count. The formation energy is from the elements' crystals and O₂ and N₂ molecules, with no correction. The quench is many orders of magnitude faster than any real melt's, and the glass has no hydrogen or pores, so a deposited film may be denser or lighter. This composition may crystallise, unmix or lose nitrogen when it is really melted.", "check_against_measurements": "None of these values has been checked against measurements.", "atoms_in_the_cell": {"Al": 16, "N": 16, "O": 32, "Si": 16}, "shows_crystalline_order": false, "formation_energy_ev_per_atom": -2.301, "r2scan_gap_ev": 3.672, "hse06_gap_ev": 4.604, "relaxation": {"converged": true, "steps": 6, "energy_change_ev": -0.094, "largest_force_left_ev_per_angstrom": 0.013}, "structure_from_the_learned_potential": {"cubic_cell_side_angstrom": 9.853, "positions_angstrom": {"Al": [[3.949, 8.306, 6.273], [4.838, 4.321, 5.597], [2.125, 0.886, 9.387], [6.281, 5.207, 7.751], [1.522, 3.876, 8.69], [2.876, 4.069, 2.86], [1.271, 0.347, 6.571], [4.399, 1.265, 6.076], [8.371, 3.284, 9.699], [8.924, 6.065, 9.007], [1.737, 8.177, 8.705], [7.842, 8.848, 4.108], [1.903, 3.271, 5.775], [9.763, 8.169, 1.42], [7.045, 9.674, 1.372], [1.155, 6.001, 0.532]], "N": [[9.024, 6.487, 1.098], [4.296, 4.471, 1.639], [8.241, 1.577, 8.899], [5.506, 8.431, 7.303], [6.541, 4.937, 5.775], [8.951, 5.618, 3.818], [7.593, 6.477, 7.903], [8.007, 3.905, 1.578], [9.763, 4.387, 9.268], [3.466, 9.327, 9.26], [0.637, 1.965, 5.946], [2.737, 5.353, 9.342], [6.497, 8.849, 2.916], [1.684, 7.912, 0.869], [0.804, 9.801, 8.392], [3.821, 9.553, 2.292]], "O": [[4.389, 5.267, 7.019], [1.676, 4.375, 4.4], [9.417, 8.483, 3.185], [8.465, 0.306, 4.971], [7.556, 1.367, 1.879], [7.523, 7.489, 5.364], [3.122, 0.099, 6.526], [6.139, 3.162, 3.323], [8.687, 2.686, 3.939], [1.886, 4.603, 7.032], [1.687, 0.933, 1.205], [6.09, 9.571, 9.809], [2.34, 2.387, 8.616], [3.738, 2.889, 5.874], [1.675, 0.001, 3.69], [6.656, 5.727, 3.058], [2.83, 2.336, 3.084], [6.878, 3.582, 8.426], [5.521, 1.238, 7.658], [2.783, 7.301, 7.301], [4.24, 4.774, 4.028], [8.138, 9.094, 7.639], [0.743, 8.731, 5.774], [0.576, 6.875, 8.697], [4.226, 7.131, 1.053], [1.496, 7.017, 3.993], [5.474, 5.562, 9.28], [5.066, 0.625, 4.625], [1.466, 5.146, 2.176], [4.327, 8.02, 4.606], [7.623, 2.254, 6.286], [8.697, 9.224, 0.482]], "Si": [[0.815, 5.573, 3.696], [5.104, 9.521, 8.582], [8.962, 0.051, 8.801], [7.073, 2.072, 7.776], [3.332, 8.486, 1.018], [7.464, 5.854, 4.773], [0.919, 8.538, 4.21], [2.965, 5.702, 7.661], [8.256, 5.449, 2.196], [4.959, 9.182, 3.604], [4.247, 5.606, 0.403], [2.538, 0.845, 2.577], [7.61, 2.698, 2.723], [5.418, 4.544, 2.868], [7.157, 7.886, 7.148], [8.894, 1.807, 5.311]]}}, "structure_relaxed_by_dft": {"cubic_cell_side_angstrom": 9.853, "positions_angstrom": {"Al": [[3.952, 8.293, 6.266], [4.829, 4.34, 5.598], [2.138, 0.893, 9.383], [6.287, 5.204, 7.763], [1.517, 3.86, 8.692], [2.882, 4.064, 2.872], [1.267, 0.343, 6.573], [4.421, 1.263, 6.06], [8.385, 3.285, 9.716], [8.931, 6.064, 8.983], [1.732, 8.178, 8.726], [7.841, 8.845, 4.095], [1.899, 3.263, 5.784], [9.759, 8.161, 1.425], [7.033, 9.672, 1.376], [1.141, 5.976, 0.516]], "N": [[9.015, 6.486, 1.089], [4.296, 4.461, 1.628], [8.276, 1.591, 8.896], [5.499, 8.43, 7.305], [6.542, 4.921, 5.79], [8.954, 5.605, 3.819], [7.593, 6.475, 7.895], [7.972, 3.913, 1.574], [9.781, 4.398, 9.301], [3.464, 9.327, 9.267], [0.63, 1.957, 5.935], [2.726, 5.346, 9.344], [6.496, 8.815, 2.909], [1.681, 7.908, 0.868], [0.811, 9.799, 8.395], [3.832, 9.559, 2.291]], "O": [[4.368, 5.288, 7.015], [1.674, 4.383, 4.414], [9.418, 8.481, 3.189], [8.474, 0.298, 4.957], [7.536, 1.358, 1.92], [7.5, 7.489, 5.36], [3.129, 0.102, 6.5], [6.129, 3.169, 3.328], [8.673, 2.698, 3.943], [1.859, 4.609, 7.038], [1.71, 0.992, 1.198], [6.081, 9.586, 9.812], [2.337, 2.382, 8.589], [3.745, 2.893, 5.881], [1.677, 0.013, 3.68], [6.667, 5.732, 3.084], [2.841, 2.335, 3.122], [6.901, 3.584, 8.423], [5.532, 1.242, 7.653], [2.781, 7.308, 7.318], [4.248, 4.791, 4.025], [8.127, 9.108, 7.638], [0.761, 8.722, 5.765], [0.578, 6.873, 8.697], [4.219, 7.122, 1.033], [1.492, 7.028, 3.976], [5.481, 5.566, 9.284], [5.091, 0.611, 4.624], [1.461, 5.133, 2.176], [4.324, 8.016, 4.6], [7.627, 2.229, 6.289], [8.704, 9.228, 0.482]], "Si": [[0.826, 5.579, 3.687], [5.102, 9.518, 8.586], [8.97, 0.051, 8.804], [7.088, 2.072, 7.786], [3.338, 8.48, 1.03], [7.448, 5.85, 4.766], [0.92, 8.55, 4.198], [2.942, 5.704, 7.664], [8.253, 5.453, 2.192], [4.965, 9.172, 3.597], [4.241, 5.594, 0.392], [2.548, 0.854, 2.571], [7.594, 2.705, 2.727], [5.414, 4.548, 2.864], [7.155, 7.886, 7.16], [8.884, 1.806, 5.295]]}}, "run_times": ["a learned potential's quench at 7 K/ps in LAMMPS, 4 melts to a run, 4 runs (400 atoms): 4,564 to 4,688 s each on 4 vCPUs (AMD EPYC).", "a learned potential's quench of 6 small cells in LAMMPS (80 atoms): 306 s on 4 vCPUs (AMD EPYC).", "r²SCAN relaxation, 6 runs (80 atoms): 15 to 77 s each on 16 vCPUs (AMD EPYC, Intel Xeon).", "r²SCAN single point, 6 runs (80 atoms): 5 to 12 s each on 16 vCPUs (AMD EPYC, Intel Xeon).", "HSE06 single point, 6 runs (80 atoms): 11 to 23 s each on 16 vCPUs (AMD EPYC, Intel Xeon)."]}